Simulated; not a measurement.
{"series": "Pairs of N on a site of Si with a defect between the sites in silicon, at the charge -1", "what_changes": "the partner", "about": "These values are gathered from the members' own records, and the series may have further members that aren't given here. A pair of members is compared in the methods that have both. The methods disagree on it if two put it in opposite orders, each by more than any stated margin, and it's otherwise too close to tell if one is within that margin. Signs are counted likewise. A percentage is null where the mean size is within the margin. Agreement between methods doesn't show that they're right.", "quantities": [{"quantity": "the relaxation volume with the Fermi level tied to the valence band's edge, in Å³", "methods_and_checks": ["Plane-wave PAW DFT, from supercells' stresses, with each method on its own lattice. Against measurements, and as a share of their mean size, HSE06 missed the volumes of 12 dopants in Si, Ge, GaAs and diamond by 20% on average, the pressure shifts of 16 levels in Si, Ge, GaAs and InP by 19%, and the traceless dipoles of 6 defects in Si and diamond by 26%, with every clear sign right. Most of those levels' shifts are largely the band's own. No other host was checked, and so no oxide or nitride."], "members": [{"member": "an interstitial C", "note": "At the charge -1 the added C has taken a site of Si, and the lattice nearby has made room for the Si that it ousted."}, {"member": "an interstitial O", "HSE06": -10.2, "DD-r²SCAN": -9.9, "r²SCAN": -9.9}]}]}